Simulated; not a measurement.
{"series": "Adsorption of the hydrides of Si, P, S and Cl on hydroxylated bixbyite In₂O₃(111), with 3.4 bridging OH per nm²", "what_changes": "the element", "about": "These values are gathered from the members' own records, and the series may have further members that aren't given here. A pair of members is compared in the methods that have both. The methods disagree on it if two put it in opposite orders, each by more than any stated margin, and it's otherwise too close to tell if one is within that margin. Signs are counted likewise. A percentage is null where the mean size is within the margin. Agreement between methods doesn't show that they're right.", "quantities": [{"quantity": "adsorption energy, in eV", "methods_and_checks": ["Plane-wave PAW DFT, with one adsorbate in a periodic slab's cell. A learned potential proposed the poses, r²SCAN+rVV10 relaxed the best, and the other functionals took its lowest structure, which they relaxed again on metals and left as it was elsewhere, so another form may be lower in them. Each value is for the lowest structure found in which the adsorbate stays whole, counted from the clean slab and the free adsorbate, and is negative for binding. A member that reacted in every start, or in effect in its lowest structure, is missing. Reactions weren't searched for and no barrier was calculated, so a member with no remark on a lower product may be only metastable too. Members can also differ in their cell, as each one's coverage shows, and unlike surfaces in their slab's thickness and in how fully they're ended."], "members": [{"member": "PH3", "note": "0.6 per nm²; P bonded to the surface's In at 2.76 Å; its class is unchecked against measurements", "r²SCAN+rVV10": -0.64, "rev-vdW-DF2": -0.53, "RPBE-D3": -0.49, "HSE06-D3": -0.7, "ωB97M-V": -0.58}, {"member": "H2S", "note": "0.6 per nm²; hydrogen-bonded; the search also met a lower product of a reaction, at -1.50 eV in r²SCAN+rVV10; its class is unchecked against measurements", "r²SCAN+rVV10": -0.62, "rev-vdW-DF2": -0.56, "RPBE-D3": -0.57, "HSE06-D3": -0.66, "ωB97M-V": -0.52}, {"member": "HCl", "note": "0.6 per nm²; no bond to the surface; the search also met a lower product of a reaction, at -2.00 eV in r²SCAN+rVV10; its class is unchecked against measurements", "r²SCAN+rVV10": -0.26, "rev-vdW-DF2": -0.22, "RPBE-D3": -0.24, "HSE06-D3": -0.27, "ωB97M-V": -0.25}], "agreement": {"margin": 0.05, "all methods": {"on_each_member's_sign": {"agree": 3, "disagree": 0}, "on_each_pair's_order": {"agree": 2, "disagree": 1}}, "rev-vdW-DF2 against r²SCAN+rVV10": {"on_each_member's_sign": {"agree": 3, "disagree": 0}, "on_each_pair's_order": {"agree": 2, "disagree": 0, "too_close_to_tell": 1}, "mean_difference": 0.07, "mean_absolute_difference_as_percent_of_the_mean_size": 13.8, "mean_absolute_difference_in_changes_between_members_as_percent_of_their_mean_size": 18.4}, "RPBE-D3 against r²SCAN+rVV10": {"on_each_member's_sign": {"agree": 3, "disagree": 0}, "on_each_pair's_order": {"agree": 2, "disagree": 0, "too_close_to_tell": 1}, "mean_difference": 0.0733, "mean_absolute_difference_as_percent_of_the_mean_size": 14.5, "mean_absolute_difference_in_changes_between_members_as_percent_of_their_mean_size": 34.2}, "HSE06-D3 against r²SCAN+rVV10": {"on_each_member's_sign": {"agree": 3, "disagree": 0}, "on_each_pair's_order": {"agree": 2, "disagree": 0, "too_close_to_tell": 1}, "mean_difference": -0.0367, "mean_absolute_difference_as_percent_of_the_mean_size": 7.2, "mean_absolute_difference_in_changes_between_members_as_percent_of_their_mean_size": 13.2}, "ωB97M-V against r²SCAN+rVV10": {"on_each_member's_sign": {"agree": 3, "disagree": 0}, "on_each_pair's_order": {"agree": 2, "disagree": 0, "too_close_to_tell": 1}, "mean_difference": 0.0567, "mean_absolute_difference_as_percent_of_the_mean_size": 11.2, "mean_absolute_difference_in_changes_between_members_as_percent_of_their_mean_size": 23.7}}}]}